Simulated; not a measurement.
{"series": "Single impacts of Ar at 35 eV on fluorinated monoclinic HfO₂(-111), with 18.3 F per nm², along the normal", "what_changes": "the aim", "about": "These values are gathered from the members' own records, and the series may have further members that aren't given here. A pair of members is compared in the methods that have both. The methods disagree on it if two put it in opposite orders, each by more than any stated margin, and it's otherwise too close to tell if one is within that margin. Signs are counted likewise. A percentage is null where the mean size is within the margin. Agreement between methods doesn't show that they're right.", "quantities": [{"quantity": "the share of its energy that the projectile takes away, in %", "methods_and_checks": ["Each value is from one trajectory of a neutral atom into a slab at rest, by Born–Oppenheimer dynamics in VASP in the functional that is named. It hasn't been checked against measurements. The periodic cells are small, which can change what leaves and the damage. Such cells were tested against much larger ones with Ar, on a learned potential. Where either cell lost an atom off its top, both lost as many in about 70%. The counts of broken bonds differed by 28% of their mean. Bonds are judged by distance."], "members": [{"member": "a point 0.1 Å from the highest Hf atom", "note": "In r²SCAN: The Ar is reflected, and keeps 4.96 eV (14.2% of its energy). Nothing else leaves within 319 fs. Once relaxed, atoms of the slab that have moved by over 1 Å: 3 F (the deepest began 0.7 Å beneath the host's top), of which 1 took a like atom's place. The furthest move is 2.55 Å. Bonds between its remaining atoms that are broken: 3 Hf–F and 2 Hf–O. New ones: 5 Hf–F and 1 Hf–O (2.19 to 2.52 Å).", "r²SCAN": 14.2}, {"member": "a point 0.1 Å from the highest atom, which is F", "note": "In r²SCAN: The Ar is reflected, and keeps 0.22 eV (0.6% of its energy). Knocked off the top: F. Once relaxed, atoms of the slab that have moved by over 1 Å: 1 O and 6 F (the deepest began 1.7 Å beneath the host's top), of which 1 took a like atom's place. The furthest move is 2.60 Å. Bonds between its remaining atoms that are broken: 4 Hf–F and 3 Hf–O. New ones: 5 Hf–F and 1 Hf–O (2.09 to 2.36 Å). Its own record lists a doubt.", "r²SCAN": 0.6}, {"member": "a point 0.1 Å from the middle of the widest gap between the top atoms", "note": "In r²SCAN: The Ar is reflected, and keeps 10.91 eV (31.2% of its energy). Nothing else leaves within 208 fs. Once relaxed, the slab's remaining atoms are within 0.5 Å of their places, and no bond between them is broken or new.", "r²SCAN": 31.2}, {"member": "point 1 of an evenly scattered sequence", "note": "In r²SCAN: The Ar is reflected, and keeps 4.75 eV (13.6% of its energy). Nothing else leaves within 275 fs. No bond is left broken or new.", "r²SCAN": 13.6}]}, {"quantity": "the projectile's greatest depth beneath the host's highest atom, in Å", "methods_and_checks": ["Each value is from one trajectory of a neutral atom into a slab at rest, by Born–Oppenheimer dynamics in VASP in the functional that is named. It hasn't been checked against measurements."], "members": [{"member": "a point 0.1 Å from the highest Hf atom", "r²SCAN": -1.66}, {"member": "a point 0.1 Å from the highest atom, which is F", "note": "Its own record lists a doubt.", "r²SCAN": -2.52}, {"member": "a point 0.1 Å from the middle of the widest gap between the top atoms", "r²SCAN": -0.89}, {"member": "point 1 of an evenly scattered sequence", "r²SCAN": 0.02}]}, {"quantity": "the greatest kinetic energy of any of the slab's atoms, in eV", "methods_and_checks": ["Each value is from one trajectory of a neutral atom into a slab at rest, by Born–Oppenheimer dynamics in VASP in the functional that is named. It hasn't been checked against measurements."], "members": [{"member": "a point 0.1 Å from the highest Hf atom", "r²SCAN": 19.2}, {"member": "a point 0.1 Å from the highest atom, which is F", "note": "Its own record lists a doubt.", "r²SCAN": 19.51}, {"member": "a point 0.1 Å from the middle of the widest gap between the top atoms", "r²SCAN": 10.75}, {"member": "point 1 of an evenly scattered sequence", "r²SCAN": 7.33}]}, {"quantity": "the potential energy at the step with the greatest force on the projectile, in eV", "methods_and_checks": ["Single points in VASP on structures from one r²SCAN trajectory for each member, counted from the slab at rest and the projectile far away. All the methods share those structures, and what an impact leaves is partly chance, so their agreement doesn't make a jump between members a trend. No such energy has been checked against a measurement."], "members": [{"member": "a point 0.1 Å from the highest Hf atom", "r²SCAN": 12.17, "r²SCAN+rVV10": 12.04, "PBEsol": 11.61, "RPBE": 12.59}, {"member": "a point 0.1 Å from the highest atom, which is F", "note": "Its own record lists a doubt.", "r²SCAN": 16.53, "r²SCAN+rVV10": 16.41, "PBEsol": 15.88, "RPBE": 16.96}, {"member": "a point 0.1 Å from the middle of the widest gap between the top atoms", "r²SCAN": 25.3, "r²SCAN+rVV10": 25.07, "PBEsol": 24.37, "RPBE": 26.31}, {"member": "point 1 of an evenly scattered sequence", "r²SCAN": 7.29, "r²SCAN+rVV10": 7.1, "PBEsol": 6.86, "RPBE": 7.91}], "agreement": {"margin": 0.2, "all methods": {"on_each_member's_sign": {"agree": 4, "disagree": 0}, "on_each_pair's_order": {"agree": 6, "disagree": 0}}, "r²SCAN+rVV10 against r²SCAN": {"on_each_member's_sign": {"agree": 4, "disagree": 0}, "on_each_pair's_order": {"agree": 6, "disagree": 0}, "mean_difference": -0.168, "mean_absolute_difference_as_percent_of_the_mean_size": 1.1, "mean_absolute_difference_in_changes_between_members_as_percent_of_their_mean_size": 0.7}, "PBEsol against r²SCAN": {"on_each_member's_sign": {"agree": 4, "disagree": 0}, "on_each_pair's_order": {"agree": 6, "disagree": 0}, "mean_difference": -0.643, "mean_absolute_difference_as_percent_of_the_mean_size": 4.2, "mean_absolute_difference_in_changes_between_members_as_percent_of_their_mean_size": 2.7}, "RPBE against r²SCAN": {"on_each_member's_sign": {"agree": 4, "disagree": 0}, "on_each_pair's_order": {"agree": 6, "disagree": 0}, "mean_difference": 0.62, "mean_absolute_difference_as_percent_of_the_mean_size": 4.0, "mean_absolute_difference_in_changes_between_members_as_percent_of_their_mean_size": 3.4}}}, {"quantity": "the lasting energy of the relaxed slab and of all that left it, in eV", "methods_and_checks": ["Single points in VASP on structures from one r²SCAN trajectory for each member, counted from the slab at rest and the projectile far away. All the methods share those structures, and what an impact leaves is partly chance, so their agreement doesn't make a jump between members a trend. No such energy has been checked against a measurement. The periodic cells are small, which can change what leaves and the damage. Such cells were tested against much larger ones with Ar, on a learned potential. Where either cell lost an atom off its top, both lost as many in about 70%. The counts of broken bonds differed by 28% of their mean. Bonds are judged by distance."], "members": [{"member": "a point 0.1 Å from the highest Hf atom", "r²SCAN": 1.87, "r²SCAN+rVV10": 1.86, "PBEsol": 1.79, "RPBE": 1.62}, {"member": "a point 0.1 Å from the highest atom, which is F", "note": "Its own record lists a doubt.", "r²SCAN": 8.08, "r²SCAN+rVV10": 8.22, "PBEsol": 8.38, "RPBE": 7.43}, {"member": "a point 0.1 Å from the middle of the widest gap between the top atoms", "r²SCAN": 0.04, "r²SCAN+rVV10": 0.06, "PBEsol": 0.04, "RPBE": -0.09}, {"member": "point 1 of an evenly scattered sequence", "note": "No bond is left broken or new."}], "agreement": {"margin": 0.3, "all methods": {"on_each_member's_sign": {"agree": 2, "disagree": 0, "too_close_to_tell": 1}, "on_each_pair's_order": {"agree": 3, "disagree": 0}}, "r²SCAN+rVV10 against r²SCAN": {"on_each_member's_sign": {"agree": 2, "disagree": 0, "too_close_to_tell": 1}, "on_each_pair's_order": {"agree": 3, "disagree": 0}, "mean_difference": 0.05, "mean_absolute_difference_as_percent_of_the_mean_size": 1.7, "mean_absolute_difference_in_changes_between_members_as_percent_of_their_mean_size": 1.9}, "PBEsol against r²SCAN": {"on_each_member's_sign": {"agree": 2, "disagree": 0, "too_close_to_tell": 1}, "on_each_pair's_order": {"agree": 3, "disagree": 0}, "mean_difference": 0.0733, "mean_absolute_difference_as_percent_of_the_mean_size": 3.8, "mean_absolute_difference_in_changes_between_members_as_percent_of_their_mean_size": 4.7}, "RPBE against r²SCAN": {"on_each_member's_sign": {"agree": 2, "disagree": 0, "too_close_to_tell": 1}, "on_each_pair's_order": {"agree": 3, "disagree": 0}, "mean_difference": -0.343, "mean_absolute_difference_as_percent_of_the_mean_size": 10.3, "mean_absolute_difference_in_changes_between_members_as_percent_of_their_mean_size": 6.5}}}]}